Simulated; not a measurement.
{"material": "C2/m TiO(001) on P4₂/mnm SnO₂(100)", "family": "metals on semiconductors and insulators", "design": {"substrate": "SnO2", "film": "TiO", "fit": 1}, "method": "One abrupt interface between two stoichiometric slabs in vacuum, at 0 K, with the film strained to the substrate. Each crystal was relaxed beforehand in r²SCAN+rVV10 in VASP. The learned potential PET-MAD ranked its faces and endings, and with D3 chose the arrangement, and but for a ferromagnet set the film's thinning and inner displacements and each slab's far face, which DFT holds as they are. r²SCAN+rVV10 in our DFT code (PAW, 480 eV, dipole correction) relaxed up to 6 Å on each side of the interface, and the same atoms of each slab alone, for up to three pairs of endings. The values are those of the pair with the highest work of separation less what its two cuts cost in the potential. Band edges are those of the unstrained bulk crystals in HSE06, plus any spin–orbit shift from r²SCAN in VASP, lined up by the atoms' potentials in each slab's middle, and followed to the interface along any field there.", "check_against_measurements": {"summary": "The barriers were compared with published measurements on 249 pairs, whatever face was measured and with a pair's two barriers related by its measured gap, and were 0.45 eV off for electrons and 0.53 for holes (root mean square), with the largest misses on wide gaps. Their differences between two substrates under one metal beat predicting none, though for electrons only narrowly without the gaps of over 5 eV, but those between two metals on one substrate didn't: they were 0.44 eV off against 0.38, though 70% of those measured at 0.2 eV or more had the right sign. The works were compared with those of 62 pairs, mostly from liquid drops on ceramics or glass and then raised by 28% (the median by which the solid metals' calculated surface energies exceed their liquids' measured surface tensions), and were 0.76 J/m² too high on average, most of all on nitrides, SiC and diamond, and their differences were worse than predicting none (1.04 against 0.54 J/m²). The dipole is unchecked. Where two metals' barriers were calculated to differ by 0.65 eV or more, the measured difference was typically a third of that, so a ranking of metals is the calculation's, and may not hold in real contacts. The 25 electron barriers that were calculated at 0.6 eV or less, with 1.5 eV or more for holes, were 0.5 eV too low on average. About a fifth of the library was added after this comparison: most of its magnets, ordered alloys and semimetals, every crystal of over 24 atoms, and those with Pr, Nd or a noble gas. Eleven electron barriers with those metals, seven of them Cr's, were then 0.77 eV off, or 0.43 without Cr on BN, which was 2.2 eV too low. Three more were stopped unfinished.", "properties": {"electron barrier": {"bar": "missed, with an error in a change of substrate of 0.63 eV, against a bar of 0.40 and 1.31 for predicting no change", "least_change_taken_as_resolved": "0.65 eV"}, "hole barrier": {"bar": "missed, with an error in a change of substrate of 0.80 eV, against a bar of 0.40 and 1.71 for predicting no change", "least_change_taken_as_resolved": "0.8 eV"}}, "failed": {"a barrier's change between two metals on one substrate": "an error of 0.44 eV, against a bar of 0.40 and 0.38 for predicting no change", "work of separation": "an error in a change of 1.04 J/m², against a bar of 0.45 and 0.54 for predicting no change"}}, "warnings": ["Nothing tests whether the two crystals would react, or whether this interface could be grown. Other faces, endings or oxygen contents can give very different values."], "caution": "Some of these results are doubtful; see the notes after them.", "substrate": {"formula": "SnO2", "space_group": "P4_2/mnm", "lattice_lengths_A": [4.752, 4.752, 3.205], "face": "(100)", "cells_in_the_ending": 1, "outer_planes_before_relaxing": "O, Sn at 0.9 Å, O at 1.8 Å, O at 2.4 Å", "hse06_gap_eV": 2.85, "spin_orbit_coupling_included": true, "bare_ionisation_energy_eV": 9.28, "bare_electron_affinity_eV": 6.43}, "film": {"formula": "TiO", "space_group": "C2/m", "lattice_lengths_A": [9.291, 4.128, 5.825], "face": "(001)", "cells_in_the_ending": 1, "outer_planes_before_relaxing": "TiO, TiO at 0.9 Å, Ti at 1.8 Å, TiO at 2.7 Å", "bare_work_function_eV": 2.87}, "fit": "3 cells of TiO(001) on 4 of SnO₂(100), with [1-30] along [01-2], in 60.9 Å² and 186 atoms; the film is strained by +3.5% and +2.3% in the plane and −2.4% along its normal", "values": {"electron_barrier_eV": -0.67, "hole_barrier_eV": 3.52, "work_of_separation_J_per_m2": 3.61, "shortest_distance_across_A": 1.83, "interface_dipole_eV": -2.89}, "standard_errors": {"electron_barrier_eV": 0.67, "hole_barrier_eV": 0.67}, "definitions": {"electron_barrier_eV": "The substrate's conduction edge less the Fermi level.", "hole_barrier_eV": "The Fermi level less the substrate's valence edge.", "work_of_separation_J_per_m2": "The energy to part the interface into two relaxed slabs, with the film still strained.", "shortest_distance_across_A": "The shortest distance between an atom of the substrate and one of the film.", "interface_dipole_eV": "How far joining raises the film's levels against the substrate's, from where a common vacuum level puts them.", "standard_errors": "Rough allowances for tied endings, a field in a slab or charge in r²SCAN's bands. They aren't statistical, and leave out the method's own error."}, "search": ["the learned potential PET-MAD, with D3's dispersion, relaxed 32 placings of 2 pairs of endings, and has a work of separation of 3.58 J/m² for this one", "SnO₂ ends, before relaxing and in one cell of its face, in O, Sn at 0.9 Å, O at 1.8 Å, O at 2.4 Å", "TiO ends, before relaxing and in one cell of its face, in TiO, TiO at 0.9 Å, Ti at 1.8 Å, TiO at 2.7 Å"], "other_endings": ["in the same DFT with TiO ending in O, TiO at 1.0 Å, TiO at 1.9 Å, Ti at 2.8 Å, which ranks 1.26 J/m² behind: electron barrier −0.41 eV, hole barrier 3.26 eV, dipole −1.99 eV and work of separation 2.36 J/m²"], "bonding": "shortest distance across 1.83 Å (Ti–O, the film's atom first); contacts within 1.17 times their covalent radii and 0.7 Å of both atoms' shortest: Ti–O 11.5 per nm² at 1.83–1.98 Å", "structure": {"cell_A": [[6.41, 4.752, 0.0], [-6.41, 4.752, 0.0], [0.0, 0.0, 50.4]], "symbols": "O Sn O O Sn O O Sn O O Sn O O Sn O O Sn O O Sn O O Sn O O Sn O O Sn O O Sn O O Sn O O Sn O O Sn O O Sn O O Sn O O Sn O O Sn O O Sn O O Sn O O Sn O O Sn O O Sn O O Sn O O Sn O O Sn O O Sn O O Sn O O Sn O O Sn O O Sn O O Sn O O O Ti Ti O Ti O Ti Ti O O O Ti Ti O Ti O Ti Ti O O O Ti Ti O Ti O Ti Ti O O O Ti Ti O Ti O Ti Ti O O O Ti Ti O Ti O Ti Ti O O O Ti Ti O Ti O Ti Ti O O O Ti Ti O Ti O Ti Ti O O O Ti Ti O Ti O Ti Ti O O O Ti Ti O Ti O Ti Ti O", "substrate_atoms": 96, "positions_from_the_learned_potential_A": [[-3.21, 6.48, 7.53], [-1.6, 7.07, 8.56], [3.2, 3.43, 9.42], [-1.6, 5.72, 10.08], [-3.21, 4.76, 10.97], [4.81, 3.82, 11.87], [-3.2, 6.2, 12.43], [-1.6, 7.13, 13.34], [3.2, 3.3, 14.26], [-1.6, 5.68, 14.79], [-3.2, 4.75, 15.71], [4.81, 3.83, 16.64], [-3.2, 6.2, 17.17], [-1.6, 7.13, 18.09], [3.2, 3.3, 19.01], [-1.6, 5.68, 19.54], [-3.2, 4.75, 20.47], [4.8, 3.91, 21.5], [-3.18, 6.21, 21.94], [-1.58, 7.13, 22.83], [3.21, 3.08, 23.96], [-1.51, 5.62, 24.27], [-3.19, 4.8, 25.29], [3.74, 3.81, 26.8], [-0.0, 1.73, 7.53], [1.6, 2.32, 8.56], [0.0, 3.43, 9.42], [-4.81, 5.72, 10.08], [-0.0, 0.01, 10.97], [1.6, 3.82, 11.87], [0.0, 1.45, 12.43], [1.6, 2.38, 13.34], [-0.0, 3.3, 14.26], [-4.81, 5.68, 14.79], [0.0, 0.0, 15.71], [1.6, 3.83, 16.64], [-0.0, 1.45, 17.17], [1.6, 2.38, 18.09], [-0.0, 3.3, 19.01], [-4.81, 5.68, 19.54], [0.0, 0.0, 20.47], [1.6, 3.82, 21.43], [-0.03, 1.46, 21.94], [1.6, 2.31, 22.82], [-0.0, 3.08, 23.97], [-4.81, 5.56, 24.24], [-0.01, 0.05, 25.29], [1.6, 5.52, 26.22], [-0.0, 6.48, 7.53], [1.6, 7.07, 8.56], [0.0, 8.18, 9.42], [1.6, 5.72, 10.08], [-0.0, 4.76, 10.97], [-4.81, 3.82, 11.87], [0.0, 6.2, 12.43], [1.6, 7.13, 13.34], [0.0, 8.05, 14.26], [1.6, 5.68, 14.79], [0.0, 4.75, 15.71], [-4.81, 3.83, 16.64], [0.0, 6.2, 17.17], [1.6, 7.13, 18.09], [0.0, 8.05, 19.01], [1.6, 5.68, 19.54], [0.0, 4.75, 20.47], [-4.81, 3.92, 21.47], [-0.01, 6.3, 21.85], [1.6, 7.15, 22.8], [0.02, 7.92, 23.94], [1.6, 5.33, 23.8], [0.08, 4.77, 25.07], [-4.81, 3.66, 27.06], [3.2, 6.48, 7.53], [-1.6, 2.32, 8.56], [-3.2, 3.43, 9.42], [4.81, 5.72, 10.08], [3.2, 4.76, 10.97], [-1.6, 3.82, 11.87], [3.2, 6.2, 12.43], [-1.6, 2.38, 13.34], [-3.2, 3.3, 14.26], [4.81, 5.68, 14.79], [3.2, 4.75, 15.71], [-1.6, 3.83, 16.64], [3.2, 6.2, 17.17], [-1.6, 2.38, 18.09], [-3.2, 3.3, 19.01], [4.81, 5.68, 19.54], [3.2, 4.75, 20.47], [-1.59, 3.9, 21.49], [3.21, 6.3, 21.85], [-1.63, 2.37, 22.83], [-3.22, 3.17, 23.94], [4.72, 5.61, 24.27], [3.12, 4.77, 25.07], [-0.53, 3.81, 26.8], [1.6, 3.34, 42.87], [3.75, 5.16, 42.08], [1.61, 5.01, 42.11], [-2.66, 2.31, 41.39], [1.61, 6.92, 41.25], [3.75, 4.11, 40.34], [3.75, 5.99, 39.47], [1.61, 5.85, 39.41], [1.62, 3.12, 38.58], [3.75, 3.03, 38.55], [1.61, 4.99, 37.65], [-2.66, 2.15, 36.74], [1.61, 6.86, 36.68], [1.62, 4.07, 35.89], [3.75, 3.99, 35.81], [3.75, 5.87, 34.94], [1.62, 3.01, 34.07], [1.62, 7.68, 33.97], [1.62, 4.9, 33.21], [3.75, 4.86, 33.13], [1.61, 6.78, 32.23], [1.61, 3.97, 31.34], [3.76, 3.88, 31.29], [1.61, 5.91, 30.48], [3.75, 5.78, 30.4], [1.61, 2.93, 29.53], [1.61, 4.81, 28.71], [3.76, 4.72, 28.55], [1.61, 6.7, 27.77], [3.77, 6.63, 27.75], [-0.53, 8.09, 42.87], [-4.8, 5.16, 42.08], [5.89, 5.01, 42.11], [1.61, 2.31, 41.39], [-0.52, 2.16, 41.25], [-4.8, 4.11, 40.34], [1.61, 1.24, 39.47], [-0.52, 1.1, 39.41], [-0.52, 7.87, 38.58], [1.61, 7.78, 38.55], [5.89, 4.99, 37.65], [1.62, 2.15, 36.74], [-0.52, 2.11, 36.68], [-0.52, 8.82, 35.89], [-4.79, 3.99, 35.81], [-4.79, 5.87, 34.94], [-0.52, 7.76, 34.07], [-0.52, 2.93, 33.97], [5.89, 4.9, 33.21], [-4.79, 4.86, 33.13], [-0.53, 2.02, 32.24], [-0.52, 8.73, 31.32], [-4.8, 3.89, 31.27], [-0.54, 1.17, 30.46], [-4.8, 5.79, 30.41], [-0.57, 7.68, 29.51], [5.89, 4.87, 28.62], [-4.8, 4.78, 28.55], [-0.53, 2.04, 27.74], [1.61, 1.93, 27.76], [-2.67, 3.34, 42.87], [-0.52, 5.16, 42.08], [-2.66, 5.01, 42.11], [-0.52, 7.06, 41.39], [-2.66, 6.92, 41.25], [-0.53, 4.11, 40.34], [-0.52, 5.99, 39.47], [-2.66, 5.85, 39.41], [-2.66, 3.12, 38.58], [-0.52, 3.03, 38.55], [-2.66, 4.99, 37.65], [-0.52, 6.9, 36.74], [-2.66, 6.86, 36.68], [-2.66, 4.07, 35.89], [-0.52, 3.99, 35.81], [-0.52, 5.87, 34.94], [-2.66, 3.01, 34.07], [3.75, 2.93, 33.97], [-2.66, 4.9, 33.21], [-0.52, 4.86, 33.13], [-2.66, 6.77, 32.24], [-2.67, 3.98, 31.32], [-0.54, 3.88, 31.29], [-2.65, 5.92, 30.46], [-0.53, 5.78, 30.4], [-2.63, 2.93, 29.51], [-2.67, 4.87, 28.62], [-0.55, 4.72, 28.55], [-2.68, 6.79, 27.74], [-0.55, 6.63, 27.76]], "relaxed_positions_A": [[-3.21, 6.48, 7.53], [-1.6, 7.07, 8.56], [3.2, 3.43, 9.42], [-1.6, 5.72, 10.08], [-3.21, 4.76, 10.97], [4.81, 3.82, 11.87], [-3.2, 6.2, 12.43], [-1.6, 7.13, 13.34], [3.2, 3.3, 14.26], [-1.6, 5.68, 14.79], [-3.2, 4.75, 15.71], [4.81, 3.83, 16.64], [-3.2, 6.2, 17.17], [-1.6, 7.13, 18.09], [3.2, 3.3, 19.01], [-1.6, 5.68, 19.54], [-3.2, 4.75, 20.47], [4.8, 3.88, 21.46], [-3.18, 6.21, 21.91], [-1.58, 7.12, 22.83], [3.21, 3.08, 23.93], [-1.51, 5.6, 24.24], [-3.18, 4.83, 25.29], [3.73, 3.72, 26.85], [-0.0, 1.73, 7.53], [1.6, 2.32, 8.56], [0.0, 3.43, 9.42], [-4.81, 5.72, 10.08], [-0.0, 0.01, 10.97], [1.6, 3.82, 11.87], [0.0, 1.45, 12.43], [1.6, 2.38, 13.34], [0.0, 3.3, 14.26], [-4.81, 5.68, 14.79], [0.0, 0.0, 15.71], [1.6, 3.83, 16.64], [0.0, 1.45, 17.17], [1.6, 2.38, 18.09], [0.0, 3.3, 19.01], [-4.81, 5.68, 19.54], [0.0, 0.0, 20.47], [1.6, 3.81, 21.4], [-0.02, 1.46, 21.91], [1.6, 2.31, 22.82], [0.0, 3.08, 23.92], [-4.81, 5.55, 24.24], [-0.03, 0.08, 25.29], [1.6, 5.5, 26.26], [-0.0, 6.48, 7.53], [1.6, 7.07, 8.56], [0.0, 8.18, 9.42], [1.6, 5.72, 10.08], [-0.0, 4.76, 10.97], [-4.81, 3.82, 11.87], [0.0, 6.2, 12.43], [1.6, 7.13, 13.34], [0.0, 8.05, 14.26], [1.6, 5.68, 14.79], [0.0, 4.75, 15.71], [-4.81, 3.83, 16.64], [0.0, 6.2, 17.17], [1.6, 7.13, 18.09], [0.0, 8.05, 19.01], [1.6, 5.68, 19.54], [0.0, 4.75, 20.47], [-4.81, 3.89, 21.45], [-0.0, 6.3, 21.84], [1.6, 7.14, 22.83], [0.01, 7.95, 23.95], [1.6, 5.36, 23.83], [0.07, 4.74, 25.1], [-4.8, 3.61, 27.09], [3.2, 6.48, 7.53], [-1.6, 2.32, 8.56], [-3.2, 3.43, 9.42], [4.81, 5.72, 10.08], [3.2, 4.76, 10.97], [-1.6, 3.82, 11.87], [3.2, 6.2, 12.43], [-1.6, 2.38, 13.34], [-3.2, 3.3, 14.26], [4.81, 5.68, 14.79], [3.2, 4.75, 15.71], [-1.6, 3.83, 16.64], [3.2, 6.2, 17.17], [-1.6, 2.38, 18.09], [-3.2, 3.3, 19.01], [4.81, 5.68, 19.54], [3.2, 4.75, 20.47], [-1.59, 3.88, 21.46], [3.21, 6.3, 21.84], [-1.63, 2.37, 22.83], [-3.22, 3.2, 23.95], [4.72, 5.6, 24.24], [3.14, 4.74, 25.1], [-0.52, 3.72, 26.85], [1.59, 3.38, 42.91], [3.74, 5.2, 42.12], [1.6, 5.06, 42.15], [-2.67, 2.35, 41.43], [1.6, 6.96, 41.29], [3.74, 4.15, 40.38], [3.74, 6.04, 39.51], [1.6, 5.89, 39.45], [1.6, 3.17, 38.62], [3.74, 3.08, 38.59], [1.6, 5.03, 37.69], [-2.67, 2.19, 36.78], [1.6, 6.91, 36.71], [1.61, 4.11, 35.93], [3.74, 4.03, 35.84], [3.74, 5.92, 34.98], [1.61, 3.05, 34.11], [1.61, 7.73, 34.01], [1.6, 4.94, 33.25], [3.74, 4.9, 33.17], [1.61, 6.8, 32.29], [1.61, 4.01, 31.38], [3.75, 3.87, 31.33], [1.61, 5.96, 30.53], [3.75, 5.73, 30.41], [1.6, 2.9, 29.56], [1.61, 4.82, 28.81], [3.76, 4.59, 28.6], [1.61, 6.61, 27.79], [3.75, 6.54, 27.8], [-0.54, 8.13, 42.91], [-4.81, 5.2, 42.12], [5.88, 5.06, 42.15], [1.6, 2.35, 41.43], [-0.53, 2.21, 41.29], [-4.81, 4.15, 40.38], [1.6, 1.28, 39.51], [-0.53, 1.14, 39.45], [-0.53, 7.92, 38.62], [1.6, 7.83, 38.59], [5.88, 5.03, 37.69], [1.61, 2.19, 36.78], [-0.53, 2.15, 36.71], [-0.53, 8.87, 35.93], [-4.8, 4.03, 35.84], [-4.8, 5.92, 34.98], [-0.53, 7.8, 34.11], [-0.53, 2.98, 34.01], [5.88, 4.94, 33.25], [-4.8, 4.9, 33.17], [-0.52, 2.04, 32.28], [-0.52, 8.77, 31.36], [-4.8, 3.88, 31.32], [-0.54, 1.22, 30.49], [-4.8, 5.73, 30.41], [-0.57, 7.65, 29.55], [5.88, 4.85, 28.72], [-4.8, 4.7, 28.56], [-0.55, 1.96, 27.77], [1.6, 1.83, 27.82], [-2.68, 3.38, 42.91], [-0.53, 5.2, 42.12], [-2.67, 5.06, 42.15], [-0.53, 7.1, 41.43], [-2.67, 6.96, 41.29], [-0.54, 4.15, 40.38], [-0.53, 6.04, 39.51], [-2.67, 5.89, 39.45], [-2.67, 3.17, 38.62], [-0.53, 3.08, 38.59], [-2.67, 5.03, 37.69], [-0.53, 6.95, 36.78], [-2.67, 6.91, 36.71], [-2.67, 4.11, 35.93], [-0.53, 4.03, 35.84], [-0.53, 5.92, 34.98], [-2.67, 3.05, 34.11], [3.74, 2.98, 34.01], [-2.67, 4.94, 33.25], [-0.53, 4.9, 33.17], [-2.68, 6.79, 32.28], [-2.68, 4.02, 31.36], [-0.54, 3.87, 31.33], [-2.66, 5.98, 30.49], [-0.54, 5.73, 30.41], [-2.63, 2.89, 29.55], [-2.67, 4.85, 28.72], [-0.55, 4.59, 28.6], [-2.65, 6.71, 27.76], [-0.54, 6.54, 27.8]], "largest_force_eV_per_A": 0.065}, "notes_on_the_results": {"known_limit": "The crystals have begun to react or mix, which the values include, where atoms have lost at least half of their shortest bonds to their own crystal and are bonded to the other: 3 O of SnO₂ (from Sn to Ti). Against measurements of liquid metals on crystals with a gap, this method's works of separation did worse than predicting no change. They are those of ideal, clean faces, and can be many times the measured ones, above all on diamond, SiC and nitrides. Where a line on other endings gives only their values, their warnings weren't printed. Such an ending may have a field, charge in its bands, next to no gap or rearranged atoms, as about half of those in a test of junctions did.", "warnings": ["The Fermi level has reached r²SCAN's own conduction band, whose carriers hold it back, so the barriers are less sure. The edges are read just behind the relaxed atoms.", "A negative barrier's size isn't reliable, since the edges were corrected after the charge had settled, and the k-mesh misses the band's extremum. It means that there is little or no barrier, and that the other is about the gap.", "The interface has rearranged, moving an atom of O in SnO₂ by 1.7 Å. The work includes that, and another search could end elsewhere."]}, "run_times": ["structure search with the learned potential PET-MAD and D3 (186 atoms): 304 s on 16 vCPUs (Intel Xeon).", "r²SCAN+rVV10 potentials and edges of a bulk crystal in our DFT code (6 atoms): 6 s on 16 vCPUs (Intel Xeon).", "HSE06 band edges of a bulk crystal in our DFT code (6 atoms): 5 s on 16 vCPUs (AMD EPYC).", "r²SCAN+rVV10 relaxation of a slab in our DFT code, 5 runs (90 to 186 atoms): 41 to 605 s each on 16 vCPUs (AMD EPYC).", "r²SCAN+rVV10 single point of a slab in our DFT code, 5 runs (90 to 186 atoms): 38 to 319 s each on 16 vCPUs (AMD EPYC, Intel Xeon)."]}